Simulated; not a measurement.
{"reaction": "Mo(N(CH3)2)4 + HOSiH2OSiH2OH → Mo(OSiH2OSiH2OH)(N(CH3)2)3 + HN(CH3)2", "site": "HOSiH2OSiH2OH stands for a pair of neighbouring silanols. The surface is silica.", "what": "Exchange. It breaks Mo–N and H–O, and makes Mo–O and H–N.", "about": "In area-selective deposition, unwanted growth often starts at a few sites or flaws of the surface that should stay bare. This is one first reaction at such a site, of a precursor, a fragment of one, an inhibitor, a co-reactant or a by-product. The second reactant is a small molecule that stands for one site of a surface, and its other groups only cap the bonds that would go on into the solid. It's free in the gas, so it lacks the solid's stiffness, crowding and neighbouring sites, and a cap that bends round and binds can set a value or a trend. Each molecule is taken as a monomer, though some dimerise, as many of Al's do. The entropies and rates are those of two free molecules, so they don't give a chance of sticking to a surface. The reaction was listed by rule, so the same pair may react faster in another way, and its molecules may never have been made. A complex may be held by a cap, and needn't be the lowest. Formulas show which atoms were joined at the start, and no multiple bonds.", "method": {"program": "PySCF 2.15.1, in Gaussian basis sets with density fitting. Elements beyond Kr have scalar-relativistic core potentials, and lighter ones no relativity.", "search": "The learned potential OrbMol-v2 searched each molecule's shapes, conformers and spins. It sought the path from random guesses with the bonds half made, and by drawing the free molecules together, and followed each saddle down on both sides. Isomers of one complex are taken to interconvert freely.", "structures": "The lowest few forms of each molecule and the lowest path's saddles were relaxed in ωB97X-D3(BJ), in def2-TZVP with def2-SVP on C and H. So were that path's intermediates, and the reactants' complex and the deepest one where the potential binds them by over 34 kJ/mol, in one whole spin. That functional also gave the harmonic vibrations (by finite differences), the dipoles, the Mayer bond orders and the Hirshfeld charges, whose free atoms are spherical, spin-restricted Hartree–Fock ones.", "energies": "Single points on those structures in def2-TZVPD, with no counterpoise correction. ωB97M-V is the main method, and each molecule has the spin that is lowest in it. Open shells are unrestricted, and so is a singlet saddle, pair's complex or molecule with a partly filled d shell, where ωB97X-D3(BJ) finds that lower. Those states were tested for stability only in that functional, from which the others start. The d⁰ molecules of Cr, Ru and Os were tested too, unless a doubt says otherwise, but are taken as open shells only where all four functionals prefer that by 8 kJ/mol or more, since exact exchange favours it. Other singlet molecules are restricted and untested. r²SCAN has no exact exchange, and usually puts barriers too low. Spin–orbit coupling is left out, but for the levels of free O, OH and halogen atoms, which are from separate first-order PBE0 runs in our DFT code.", "thermal_terms": "Ideal gases at 1 bar, of rigid rotors with unscaled harmonic vibrations, each in one conformer. The entropy of modes under about 100 cm⁻¹ is damped by Grimme's formula. All the methods share these terms.", "rates": "Transition-state theory from the free reactants over each saddle, with Eckart's tunnelling. That is in series with their meeting, as hard spheres 5 Å across, and with the products' parting, by detailed balance with such a meeting (or for a single product, with its falling apart at kT/h). They're forward rates, in the limit of high pressure, with any complex in a steady state. An error of 10 kJ/mol changes one eightfold at 300 °C. The shared entropies' error can be tenfold too, and isn't in the spread."}, "known_errors": ["Against measurements on small molecules, ωB97M-V missed three of our five marks. Its reaction enthalpies are off by 7 kJ/mol on average (8%) in 27 cases with no transition metal, which passed, and by 20 (24%) in 14 with one, which missed. Its 16 rates of abstraction are off threefold on average, which passed. Its 12 other rates are off twentyfold, and their changes between like cases by 106%, which missed. The worst are its only two of transition metals: Ti(NMe2)4 with NH3 is ten million times too slow, for no known reason, and Fe(CO)4 with H2, which changes spin, 20,000 times too fast. Its 20 activation energies are off by 7 kJ/mol (42%), which missed. In that order CCSD(T), which lacks that Ti case, is off by 6%, 16%, elevenfold, eightfold and 21%. Four more cases have no calculated rate. Nearly all the rates are of silanes and germanes, and none is of Mo, W, Ru, Rh or Ir, nor of an exchange between centres, a silylation, an addition to an oxo or a transfer of O.", "In 47 random cases with a rate, most of them small, a separate search from other random starts gave one over ten times higher in 1 (2%), by 300,000 times, and over ten times lower in 2.", "DFT refines only the potential's lowest saddle for a stage, unless that fails. ", "No site's model was checked against a measurement on a surface. So a small difference between two sites may be chance."], "molecules": {"Mo(N(CH3)2)4": {"spin": "singlet", "reacting_bonds": ["Mo–N 1.93 Å, order 0.96"], "charges_e": ["Mo +0.64"], "dipole_D": 0.0, "symmetry_number": 4}, "HOSiH2OSiH2OH": {"spin": "singlet", "reacting_bonds": ["H–O 0.97 Å, order 0.93"], "dipole_D": 2.44, "symmetry_number": 1}, "Mo(OSiH2OSiH2OH)(N(CH3)2)3": {"spin": "singlet", "other_spins_over_it_kJ_mol": {"triplet": {"ωB97M-V": 21.9, "PW6B95-D3(BJ)": 21.0, "PBE0-D3(BJ)": 25.2, "r²SCAN-D4": 17.2}}, "reacting_bonds": ["Mo–O 1.92 Å, order 0.76"], "charges_e": ["Mo +0.69"], "dipole_D": 4.57, "symmetry_number": 1}, "HN(CH3)2": {"spin": "singlet", "reacting_bonds": ["H–N 1.01 Å, order 0.98"], "dipole_D": 1.07, "symmetry_number": 1}}, "reaction_enthalpy_at_298_K_kJ_mol": {"ωB97M-V": -58.4, "PW6B95-D3(BJ)": -58.4, "PBE0-D3(BJ)": -55.8, "r²SCAN-D4": -57.3, "range": "2.6 kJ/mol, 5% of their mean size", "signs": "agree"}, "of_which_zero_point_kJ_mol": 9.2, "reaction_entropy_at_298_K_J_mol_K": -23.5, "ωB97M-V_reaction_free_energy_at_1_bar_kJ_mol": {"100 °C": -49.8, "200 °C": -47.5, "300 °C": -45.1, "400 °C": -42.6}, "paths": [{"whole_spin": "singlet", "tries": 200, "path": "The lowest that one search found. A lower one may exist.", "another_search": "Those tries were in two searches, and the other's path is 4.2 powers of ten slower at 300 °C in ωB97M-V.", "stages": [{"no_barrier": "On the potential the free reactants can fall together into the products' complex with no barrier. ωB97X-D3(BJ) single points at 20 places on that approach, from +7 to -114 kJ/mol over those molecules in their lowest spins, show none over 4 kJ/mol, though one between two of them wouldn't show, and that functional and basis tend to bind more than ωB97M-V does."}], "lowest_complexes_found": [{"what": "the products' complex", "enthalpy_over_the_free_reactants_at_298_K_kJ_mol": {"ωB97M-V": -102.8, "PW6B95-D3(BJ)": -100.4, "PBE0-D3(BJ)": -88.9, "r²SCAN-D4": -92.1, "range": "13.9 kJ/mol, 14% of their mean size", "signs": "agree"}, "entropy_at_298_K_J_mol_K": -233.8, "parting": ["Mo–N 2.48 Å, order 0.25", "H–O 2.54 Å, order 0.00"], "forming": ["Mo–O 1.94 Å, order 0.69", "H–N 1.01 Å, order 0.95"], "charge_on_the_first_reactants_atoms_e": 0.32}, {"what": "the reactants' complex", "enthalpy_over_the_free_reactants_at_298_K_kJ_mol": {"ωB97M-V": -58.3, "PW6B95-D3(BJ)": -55.4, "PBE0-D3(BJ)": -65.1, "r²SCAN-D4": -63.5, "range": "9.7 kJ/mol, 16% of their mean size", "signs": "agree"}, "entropy_at_298_K_J_mol_K": -198.4, "parting": ["Mo–N 1.97 Å, order 0.79", "H–O 0.99 Å, order 0.86"], "forming": ["Mo–O 3.69 Å, order 0.03", "H–N 1.79 Å, order 0.07"], "charge_on_the_first_reactants_atoms_e": 0.25}]}], "rates": {"caution": "Some of these results are doubtful; see the notes after them.", "no_saddle": "The methods enter only by the reaction's free energy, so their agreement says nothing of the rate's error.", "°C": [100, 200, 300, 400], "log10_rate_constant_cm3_per_molecule_and_s": {"hard spheres": [-9.6, -9.6, -9.5, -9.5]}, "ωB97M-V_log10_chance_per_collision": [0.0, 0.0, 0.0, 0.0], "ωB97M-V_limited_at_300_°C_by": "the reactants' meeting, so this is only a ceiling, and the need to line up can make the real rate far lower", "notes_on_the_results": {"caution": ["The other search's path has a saddle, whose enthalpy in ωB97M-V is -40 kJ/mol over the free reactants, and gives a log10 rate constant of -13.7 at 300 °C. The path here may go through as narrow a pass, whose entropy its ceiling leaves out, so the real rate may be as low as that."]}}, "doubts": ["Some of these results are doubtful; see the notes after them."], "notes_on_the_results": {"doubts": ["The proton passes straight from the first OH. ", "The other search's path has a saddle, whose enthalpy in ωB97M-V is -40 kJ/mol over the free reactants, and gives a log10 rate constant of -13.7 at 300 °C. The path here may go through as narrow a pass, whose entropy its ceiling leaves out, so the real rate may be as low as that."]}, "run_times": ["search over shapes, conformers and spins, with the learned potential OrbMol-v2, 2 runs (37 to 38 atoms): 236 to 253 s each on 16 vCPUs (AMD EPYC, Intel Xeon).", "ωB97X-D3(BJ) relaxations and vibrations, and single points in four functionals, in PySCF (37 atoms): 9,004 s on 16 vCPUs (AMD EPYC).", "search over shapes, conformers and spins, with the learned potential OrbMol-v2, 2 runs (10 to 11 atoms): 25 to 36 s each on 4 vCPUs (AMD EPYC, Intel Xeon).", "ωB97X-D3(BJ) relaxations and vibrations, and single points in four functionals, in PySCF (11 atoms): 267 s on 8 vCPUs (AMD EPYC).", "ωB97X-D3(BJ) relaxations and vibrations, and single points in four functionals, in PySCF (38 atoms): 10,235 s on 32 vCPUs (Intel Xeon).", "ωB97X-D3(BJ) relaxations and vibrations, and single points in four functionals, in PySCF (10 atoms): 95 s on 4 vCPUs (AMD EPYC).", "search for a reaction's path, with the learned potential OrbMol-v2 (48 atoms): 1,644 s on 16 vCPUs (Intel Xeon).", "ωB97X-D3(BJ) saddle search and vibrations, and single points in four functionals, in PySCF (48 atoms): 12,391 s on 32 vCPUs (AMD EPYC).", "ωB97X-D3(BJ) relaxation of a complex, its vibrations, and single points in four functionals, in PySCF, 4 runs (48 atoms): 12,969 to 31,447 s each on 32 vCPUs (AMD EPYC).", "search for a reaction's path, with the learned potential OrbMol-v2 (48 atoms): 1,726 s on 32 vCPUs (AMD EPYC).", "ωB97X-D3(BJ) single points along a path, in PySCF (48 atoms): 7,766 s on 32 vCPUs (AMD EPYC)."]}